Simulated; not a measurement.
{"series": "added HCl, on β-Si₃N₄(0001) with 6.0 OH and 6.0 NH per nm²", "what_changes": "the coverage", "about": "These values are gathered from the members' own records, and the series may have further members that aren't given here. A pair of members is compared in the methods that have both. The methods disagree on it if two put it in opposite orders, each by more than any stated margin, and it's otherwise too close to tell if one is within that margin. Signs are counted likewise. A percentage is null where the mean size is within the margin. Agreement between methods doesn't show that they're right.", "quantities": [{"quantity": "the mean energy of HCl(g) → HCl(surface, split or whole), in eV"}, {"quantity": "the rise of the vacuum level over the slab's inside, in eV", "methods_and_checks": [{"for": ["0.7 per nm², or 1/3 for each (1×1) cell of the unreconstructed face"], "about": "r²SCAN+rVV10, on the lowest structures that a search on learned potentials and DFT's relaxations found. A mean or a change counts from the starting surface. RPBE, rev-vdW-DF2 and HSE06 are single points on the r²SCAN+rVV10 structures and lattice, and of those only rev-vdW-DF2 has dispersion. The cell keeps the untreated lattice, so a modified layer can be strained. Energies have no zero-point, thermal or spin–orbit terms, and none is a barrier. These values haven't been checked against measurements. "}, {"for": ["1.3 per nm², or 2/3 for each (1×1) cell of the unreconstructed face", "2.7 per nm², or 4/3 for each (1×1) cell of the unreconstructed face", "4.0 per nm², or 2 for each (1×1) cell of the unreconstructed face", "5.3 per nm², or 8/3 for each (1×1) cell of the unreconstructed face"], "about": "r²SCAN+rVV10, on the lowest structures that a search on learned potentials and DFT's relaxations found. A mean or a change counts from the starting surface. RPBE, rev-vdW-DF2 and HSE06 are single points on the r²SCAN+rVV10 structures and lattice, and of those only rev-vdW-DF2 has dispersion. The cell keeps the untreated lattice, so a modified layer can be strained. Energies have no zero-point, thermal or spin–orbit terms, and none is a barrier. These values haven't been checked against measurements. A rebuilt layer's shift of levels depends on the structure that its search ended in, which all the methods share. In 76 such layers a second search moved it by a mean 22% (0.24 eV) in r²SCAN+rVV10, and by up to 2 eV, with a change of sign. It moved 78 plain overlayers' shifts by a mean 4%, and seven of those by 0.05 to 0.5 eV."}], "members": [{"member": "0.7 per nm², or 1/3 for each (1×1) cell of the unreconstructed face", "note": "Its own record lists a doubt.", "r²SCAN+rVV10": 0.43, "RPBE": 0.44, "rev-vdW-DF2": 0.4, "HSE06": 0.44}, {"member": "1.3 per nm², or 2/3 for each (1×1) cell of the unreconstructed face", "note": "Its own record lists a doubt.", "r²SCAN+rVV10": -0.9, "RPBE": -0.86, "HSE06": -0.9}, {"member": "2.7 per nm², or 4/3 for each (1×1) cell of the unreconstructed face", "note": "Its own record lists a doubt.", "HSE06": -0.9}, {"member": "4.0 per nm², or 2 for each (1×1) cell of the unreconstructed face", "note": "Its own record lists a doubt.", "RPBE": 0.16, "rev-vdW-DF2": 0.08, "HSE06": 0.15}, {"member": "5.3 per nm², or 8/3 for each (1×1) cell of the unreconstructed face", "note": "Its own record lists a doubt.", "RPBE": 0.59, "rev-vdW-DF2": 0.5, "HSE06": 0.57}]}, {"quantity": "the energy to take off NH₃(g), in eV", "methods_and_checks": ["r²SCAN+rVV10. Each value is one local removal from the lowest structure that a search found, with ligands from within 5 Å. What stays behind was only relaxed, so a value is an upper bound, and can jump by several eV between members with the atom that was within reach and how well its hole heals. All the methods share those structures, so their agreement doesn't make such a jump a trend in etching. None has been checked against a measurement. RPBE, rev-vdW-DF2 and HSE06 are single points on the r²SCAN+rVV10 structures and lattice, and of those only rev-vdW-DF2 has dispersion. The cell keeps the untreated lattice, so a modified layer can be strained. Energies have no zero-point, thermal or spin–orbit terms, and none is a barrier."], "members": [{"member": "0.7 per nm², or 1/3 for each (1×1) cell of the unreconstructed face", "note": "Bonds cut: 2 Si–N, 1 O–H and 1 N–H. It had 1 of its 3 ligands, and took 2 from other atoms. Its own record lists a doubt.", "r²SCAN+rVV10": 4.67, "RPBE": 3.28, "rev-vdW-DF2": 4.24, "HSE06": 4.3}, {"member": "1.3 per nm², or 2/3 for each (1×1) cell of the unreconstructed face", "note": "Bonds cut: none. It had 3 of its 3 ligands already. Its own record lists a doubt.", "RPBE": 0.36, "rev-vdW-DF2": 0.72, "HSE06": 0.55}, {"member": "2.7 per nm², or 4/3 for each (1×1) cell of the unreconstructed face", "note": "Bonds cut: 1 N–H. It had 3 of its 3 ligands already. Its own record lists a doubt.", "RPBE": 0.88, "rev-vdW-DF2": 1.2, "HSE06": 1.09}, {"member": "4.0 per nm², or 2 for each (1×1) cell of the unreconstructed face", "note": "Bonds cut: 1 N–H. It had 3 of its 3 ligands already. Its own record lists a doubt.", "RPBE": 1.45, "rev-vdW-DF2": 1.73, "HSE06": 1.68}, {"member": "5.3 per nm², or 8/3 for each (1×1) cell of the unreconstructed face", "note": "Bonds cut: 1 N–H. It had 3 of its 3 ligands already. Its own record lists a doubt.", "r²SCAN+rVV10": 2.0, "RPBE": 1.7, "rev-vdW-DF2": 1.92, "HSE06": 1.94}]}, {"quantity": "the energy to take off SiCl₄(g), in eV", "methods_and_checks": ["r²SCAN+rVV10. Each value is one local removal from the lowest structure that a search found, with ligands from within 5 Å. What stays behind was only relaxed, so a value is an upper bound, and can jump by several eV between members with the atom that was within reach and how well its hole heals. All the methods share those structures, so their agreement doesn't make such a jump a trend in etching. None has been checked against a measurement. RPBE, rev-vdW-DF2 and HSE06 are single points on the r²SCAN+rVV10 structures and lattice, and of those only rev-vdW-DF2 has dispersion. The cell keeps the untreated lattice, so a modified layer can be strained. Energies have no zero-point, thermal or spin–orbit terms, and none is a barrier."], "members": [{"member": "2.7 per nm², or 4/3 for each (1×1) cell of the unreconstructed face", "note": "Bonds cut: 2 Si–O and 1 Si–Cl. It had 2 of its 4 ligands, and took 2 from other atoms. Its own record lists a doubt.", "RPBE": 3.22, "rev-vdW-DF2": 4.62, "HSE06": 4.43}, {"member": "4.0 per nm², or 2 for each (1×1) cell of the unreconstructed face", "note": "Bonds cut: 2 Si–O and 1 Si–Cl. It had 2 of its 4 ligands, and took 2 from other atoms. Its own record lists a doubt.", "RPBE": 2.97, "rev-vdW-DF2": 4.4, "HSE06": 4.11}, {"member": "5.3 per nm², or 8/3 for each (1×1) cell of the unreconstructed face", "note": "Bonds cut: 2 Si–O, 1 Cl–H and 1 Si–Cl. It had 2 of its 4 ligands, and took 2 from other atoms. With the rest in its lowest known form it would be 2.68 eV in r²SCAN+rVV10. Its own record lists a doubt.", "RPBE": 2.88, "rev-vdW-DF2": 4.38, "HSE06": 4.13}]}]}